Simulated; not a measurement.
{"property": "nucleation of a metal on a surface: a small cluster, flat against heaped", "metal": "Pd", "atoms": 4, "substrate": "graphene", "series": ["Pd clusters on graphene, by the number of atoms", "Clusters of 4 atoms on graphene, by the metal", "Clusters of 4 Pd atoms, by the substrate"], "slab": "It's one free-standing layer. Its cell has 50 atoms.", "method": "Plane-wave PAW DFT, with a dipole correction, a 4×4 k-mesh and 0.05 eV of Gaussian smearing, from which the energies are extrapolated to none. r²SCAN+rVV10 (cutoff 450 eV) chose the structures. PBEsol (420 eV) and rev-vdW-DF2 (420 eV) relaxed those again wherever they give a value, with no wider search. Each of these has its own lattice constant. In the DFT code each final energy had a search for lower electronic states with collinear spins, which doesn't try every magnetic order. There is no spin–orbit, zero-point or thermal term, and no vibrations were calculated. The free atom is in each method's lowest state, which needn't be the real atom's.", "search": "The learned potentials PET-MAD-S v1.6.0 and PET-OMat-S v1.0.0 (with D3) and a third one relaxed 450 random, grown and altered starts, and any that split or came within 4.3 Å of its periodic image was dropped. r²SCAN+rVV10 at 450 eV on a 2×2 k-mesh shifted off Γ began to relax 19 of their low structures, and went on with 8, of which 4 had the full settings. A potential also chose some of the relaxations' steps, but every structure here ends on DFT's own forces (at most 0.06 eV/Å, or 0.08 in the other relaxed methods).", "definitions": "A cluster is heaped if an atom sits on top of others, or stands over 1.2 Å above one and clearly further from the slab, so an upright one counts. Any other is called flat, and can be tilted, puckered or even three-dimensional. Either may be a saddle. One under which a bond of the slab has parted counts apart, as reacted. Reactions, alloying and defects weren't searched for. But for their difference, the energies are of the lower of flat and heaped, and a positive binding is a gain.", "known_errors": "This method missed our own marks against measurements. In r²SCAN+rVV10, dimers' binding on metals had a median error of 47% (0.09 eV; always guessing the measured median gives 34%), too strong in 6 of 14, with the right sign in 10 of 11 changes over 0.1 eV. Lone atoms' binding, nearly all on metals, had a median error of 26% (0.53 eV; always guessing the measured median gives 15%), too strong in 21 of 26, with the right sign in 48 of 62 changes over 0.1 eV. Whether the flat cluster of six is the lower gave the observed wetting in 50 of 59 pairs, and wrongly said 'wets' in 9 and 'does not wet' in 0, while guessing that metals alone are wetted gets 50. No nitride, silica or passivated face was among these. A search of twice the effort from another seed, on 25 random pairs of this sort, ended over 0.1 eV lower for 8 of 129 structures and as much higher for 1 (by at most 1.2 eV, or 11% of that one's binding against free atoms). It found 6 forms that the first hadn't, and missed 3. With a denser mesh (and a metal one layer thicker) or a wider sheet, the binding per atom of 12 clusters of four against free atoms moved by at most 0.09 eV (2%). Heaped less flat moved by at most 0.11 eV (10% of its mean size), but for one case whose new search missed the lowest heap, by 2.0 eV.", "doubts": ["Bulk Pd is magnetic in r²SCAN+rVV10, which the real metal isn't."], "energies_eV": {"heaped less flat, for the whole cluster (positive if flat is lower)": {"r²SCAN+rVV10": -0.83, "PBEsol": -0.68, "rev-vdW-DF2": -0.76}, "binding per atom, against lone adatoms": {"r²SCAN+rVV10": 0.8, "PBEsol": 0.8, "rev-vdW-DF2": 0.73}, "binding of the last atom, against a lone adatom": {"r²SCAN+rVV10": 1.72, "PBEsol": 1.64, "rev-vdW-DF2": 1.59}, "energy per atom over the bulk metal": {"r²SCAN+rVV10": 2.13, "PBEsol": 2.1, "rev-vdW-DF2": 1.97}, "binding per atom, against free atoms": {"r²SCAN+rVV10": 2.31, "PBEsol": 2.34, "rev-vdW-DF2": 2.05}, "binding against two clusters, of 2 and 2 atoms": {"r²SCAN+rVV10": 1.98, "PBEsol": 1.92, "rev-vdW-DF2": 1.83}}, "agreement_on_the_sign": {"heaped less flat, for the whole cluster (positive if flat is lower)": "all 3 methods agree", "binding per atom, against lone adatoms": "all 3 methods agree"}, "structures_in_r²SCAN+rVV10": {"surface_cell_ang": [[12.27, 0.0], [6.14, 10.63]], "flat": {"shape": "planar", "raised_atoms": 0, "distances_between_neighbours_ang": [2.71, 2.71, 2.72, 2.72, 2.81], "each_atom's_nearest_in_the_slab_ang": ["C 2.23, C 2.23", "C 2.15, C 2.23", "C 2.22, C 2.23", "C 2.16, C 2.22"], "heights_over_the_clean_slab's_highest_atom_but_H_ang": [2.4, 2.32, 2.4, 2.32], "largest_move_of_a_slab_atom_but_H_ang": 0.35, "bader_charge_e": 0.44, "atoms'_Hirshfeld_moments_muB": [-0.1, 0.0, 0.1, 0.0], "moment_of_the_cell_muB": 0.0, "work_function_eV": 3.76, "binding_within_the_cluster_lifted_off_and_frozen_eV": 5.99, "binding_of_that_frozen_cluster_to_the_slab_eV": 2.42, "distance_to_its_periodic_image_ang": 8.6, "atoms_from_its_middle_ang": ["Pd -0.70 -1.21 0.04", "Pd -2.01 1.16 -0.04", "Pd 0.70 1.21 0.04", "Pd 2.01 -1.16 -0.04"], "nearest_slab_atoms_ang": ["C -1.25 0.72 -2.01", "C 1.25 -0.72 -2.01", "C 1.25 0.73 -2.06", "C 2.48 -1.43 -2.20", "C -2.49 1.44 -2.20", "C -1.25 -0.72 -2.06", "C -0.01 -1.44 -2.06", "C 0.00 1.45 -2.06", "C 2.46 -2.85 -2.33", "C 3.70 -0.71 -2.33", "C -3.70 0.71 -2.33", "C -2.47 2.85 -2.33", "C 2.47 1.43 -2.28", "C -2.47 -1.42 -2.28", "C 0.00 -2.85 -2.29", "C 0.00 2.85 -2.29"]}, "heaped": {"shape": "three-dimensional", "raised_atoms": 1, "distances_between_neighbours_ang": [2.56, 2.56, 2.56, 2.64, 2.65, 2.65], "each_atom's_nearest_in_the_slab_ang": ["C 2.29, C 2.44", "C 2.29, C 2.44", "C 4.38", "C 2.29, C 2.44"], "heights_over_the_clean_slab's_highest_atom_but_H_ang": [2.26, 2.26, 4.31, 2.26], "largest_move_of_a_slab_atom_but_H_ang": 0.07, "bader_charge_e": 0.25, "atoms'_Hirshfeld_moments_muB": [0.4, 0.4, 0.6, 0.4], "moment_of_the_cell_muB": 2.0, "work_function_eV": 4.38, "binding_within_the_cluster_lifted_off_and_frozen_eV": 7.52, "binding_of_that_frozen_cluster_to_the_slab_eV": 1.72, "distance_to_its_periodic_image_ang": 9.8, "atoms_from_its_middle_ang": ["Pd -1.49 0.35 -0.51", "Pd 0.45 -1.46 -0.51", "Pd 0.00 0.00 1.54", "Pd 1.04 1.12 -0.51"], "nearest_slab_atoms_ang": ["C 0.00 -1.42 -2.76", "C -1.23 0.71 -2.76", "C 1.23 0.70 -2.76", "C 1.23 2.13 -2.72", "C 1.24 -2.13 -2.72", "C -2.46 -0.01 -2.72", "C 0.00 0.00 -2.84", "C -1.23 2.14 -2.78", "C -1.24 -2.14 -2.78", "C 2.47 -0.01 -2.78", "C -0.01 2.84 -2.76", "C 2.47 -1.42 -2.76", "C -2.46 -1.43 -2.76", "C 2.46 2.84 -2.75", "C -3.69 0.71 -2.75", "C 1.23 -3.55 -2.75"]}}, "lone_adatom": {"binding_against_the_free_atom_eV": {"r²SCAN+rVV10": 1.51, "PBEsol": 1.54, "rev-vdW-DF2": 1.32}, "in_r²SCAN+rVV10": {"each_atom's_nearest_in_the_slab_ang": ["C 2.15, C 2.17"], "heights_over_the_clean_slab's_highest_atom_but_H_ang": [2.18], "largest_move_of_a_slab_atom_but_H_ang": 0.14, "bader_charge_e": 0.19, "atoms'_Hirshfeld_moments_muB": [0.0], "moment_of_the_cell_muB": 0.0, "work_function_eV": 3.79}}, "free_atom's_unpaired_electrons": {"r²SCAN+rVV10": 0.0, "PBEsol": 0.0, "rev-vdW-DF2": 0.0}, "bulk_metal_cohesive_energy_eV": {"r²SCAN+rVV10": 4.44, "PBEsol": 4.44, "rev-vdW-DF2": 4.02}, "clean_slab_in_r²SCAN+rVV10": {"work_function_eV": 4.27}, "other_runs": "Those of the lone adatom, the clean slab and the other references are in this pair's record of two atoms, and each smaller cluster's in its own.", "run_times": ["relaxations with a learned potential, and not DFT, 5 runs (54 atoms): 1 to 15 s each on one shared H100.", "search for a cluster's structures on the learned potential PET-MAD-S v1.6.0 (54 atoms): 261 s on 8 vCPUs (AMD EPYC).", "search for a cluster's structures on the learned potential PET-OMat-S v1.0.0 (54 atoms): 249 s on 8 vCPUs (AMD EPYC).", "r²SCAN+rVV10 points of a first look at a cluster, in the DFT code, 10 runs (54 atoms): 43 to 155 s each on 8 vCPUs (AMD EPYC).", "r²SCAN+rVV10 points of a first look at a cluster (first steps chosen on PET-MAD-S v1.6.0, corrected to them), in the DFT code, 2 runs (54 atoms): 56 to 81 s each on 8 vCPUs (AMD EPYC).", "r²SCAN+rVV10 points of a first look at a cluster (first steps chosen on PET-OMat-S v1.0.0, corrected to them), in the DFT code, 7 runs (54 atoms): 49 to 107 s each on 8 vCPUs (AMD EPYC).", "r²SCAN+rVV10 points that relax a cluster (first steps chosen on PET-OMat-S v1.0.0, corrected to them), in the DFT code, 4 runs (54 atoms): 84 to 456 s each on 8 vCPUs (AMD EPYC).", "r²SCAN+rVV10 points that relax a cluster, in the DFT code, 3 runs (54 atoms): 14 to 61 s each on 8 vCPUs (AMD EPYC).", "r²SCAN+rVV10 points that relax a cluster (first steps chosen on PET-MAD-S v1.6.0, corrected to them), in the DFT code (54 atoms): 32 s on 8 vCPUs (AMD EPYC).", "r²SCAN+rVV10 points that relax a cluster, with the search for lower states, in the DFT code, 3 runs (54 atoms): 136 to 253 s each on 16 vCPUs (AMD EPYC).", "r²SCAN+rVV10 points that relax a cluster, with the search for lower states (first steps chosen on PET-OMat-S v1.0.0, corrected to them), in the DFT code (54 atoms): 238 s on 16 vCPUs (AMD EPYC).", "PBEsol points that relax a cluster, with the search for lower states, in the DFT code, 2 runs (54 atoms): 218 to 367 s each on 16 vCPUs (AMD EPYC, Intel Xeon).", "rev-vdW-DF2 points that relax a cluster, with the search for lower states, in the DFT code, 2 runs (54 atoms): 158 to 398 s each on 16 vCPUs (AMD EPYC, AMD EPYC 9755).", "r²SCAN+rVV10 single points of a cluster lifted off its slab, with the search for lower states, in the DFT code, 2 runs (4 atoms): 64 to 66 s each on 8 vCPUs (AMD EPYC)."]}